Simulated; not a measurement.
{"material": "amorphous Al₄₅Si₃₉Mg₈Sc₈ oxide", "family": "silicate, aluminate and oxynitride glasses", "design": {"Al": 45, "Mg": 8, "Sr": 0, "La": 0, "Y": 0, "Sc": 8, "Ta": 0, "Ti": 0, "nitrogen": 0}, "nominal_atomic_percent": {"Al": 16.95, "Si": 14.69, "Mg": 3.01, "Sc": 3.01, "O": 62.34}, "method": "One small cell of this glass, which a learned potential quenched from the melt. r²SCAN in the DFT code relaxed the atoms without spin, in a cell whose volume the potential had set, and HSE06 was run on the result. A gap lies between a cell's highest filled and lowest empty levels at Γ, so tail and defect states count. The formation energy is from the elements' crystals and O₂ and N₂ molecules, with no correction. The quench is many orders of magnitude faster than any real melt's, and the glass has no hydrogen or pores, so a deposited film may be denser or lighter. This composition may crystallise or unmix when it is really melted.", "check_against_measurements": "None of these values has been checked against measurements.", "atoms_in_the_cell": {"Al": 14, "Mg": 3, "O": 51, "Sc": 2, "Si": 12}, "shows_crystalline_order": false, "formation_energy_ev_per_atom": -3.031, "r2scan_gap_ev": 4.287, "hse06_gap_ev": 5.722, "relaxation": {"converged": true, "steps": 11, "energy_change_ev": -0.085, "largest_force_left_ev_per_angstrom": 0.042}, "structure_from_the_learned_potential": {"cubic_cell_side_angstrom": 10.186, "positions_angstrom": {"Al": [[9.425, 6.208, 7.631], [5.54, 9.051, 0.034], [1.82, 4.092, 7.976], [3.176, 3.64, 5.696], [3.015, 8.192, 0.589], [0.292, 3.089, 9.988], [1.278, 1.618, 6.994], [8.091, 3.908, 0.711], [5.261, 4.635, 7.71], [5.265, 2.644, 4.282], [6.882, 7.606, 4.288], [6.971, 6.726, 9.799], [9.021, 0.444, 10.104], [5.815, 7.93, 7.097]], "Mg": [[9.817, 1.255, 2.633], [4.182, 0.404, 5.617], [4.498, 8.488, 2.973]], "O": [[1.897, 8.577, 7.866], [1.191, 7.89, 4.605], [6.303, 1.637, 5.291], [5.197, 6.186, 6.678], [1.796, 4.216, 9.898], [5.279, 2.22, 2.643], [8.541, 2.234, 6.761], [1.701, 5.202, 2.202], [7.795, 1.174, 9.032], [8.738, 3.524, 9.246], [8.596, 8.15, 3.435], [0.945, 2.544, 8.435], [8.704, 0.854, 4.467], [7.265, 7.991, 0.849], [2.324, 8.555, 2.144], [5.052, 4.302, 4.94], [4.664, 7.986, 1.11], [8.024, 3.43, 4.504], [0.727, 10.101, 3.614], [2.312, 6.731, 0.038], [9.922, 5.202, 3.832], [6.131, 8.061, 8.827], [3.355, 9.482, 4.249], [8.589, 10.046, 1.567], [8.331, 6.23, 8.907], [7.56, 2.444, 1.444], [9.019, 5.434, 6.096], [3.675, 9.393, 9.519], [3.994, 4.991, 1.188], [9.856, 9.424, 9.136], [4.439, 9.053, 6.968], [10.165, 1.594, 0.606], [5.42, 5.523, 9.229], [2.943, 5.479, 5.235], [7.315, 5.912, 4.12], [7.01, 8.262, 5.9], [6.388, 8.942, 3.103], [9.711, 4.286, 1.232], [5.838, 0.438, 0.694], [5.006, 7.038, 4.208], [0.919, 5.557, 7.528], [2.853, 0.776, 7.3], [6.499, 3.423, 7.816], [6.845, 5.168, 0.924], [1.556, 3.197, 6.197], [3.743, 2.173, 4.99], [9.818, 7.836, 6.889], [0.66, 2.826, 3.116], [3.597, 4.062, 7.463], [5.403, 3.032, 0.188], [0.309, 0.134, 6.664]], "Sc": [[9.582, 9.256, 4.917], [0.962, 6.116, 5.477]], "Si": [[7.822, 2.561, 8.196], [7.897, 1.979, 5.275], [3.216, 9.511, 7.954], [8.466, 4.977, 4.655], [5.344, 4.629, 0.42], [1.921, 9.037, 3.637], [2.441, 5.32, 0.764], [4.564, 5.844, 5.157], [7.742, 8.819, 2.171], [0.333, 9.053, 7.741], [6.026, 1.914, 1.27], [0.436, 4.282, 2.625]]}}, "structure_relaxed_by_dft": {"cubic_cell_side_angstrom": 10.186, "positions_angstrom": {"Al": [[9.437, 6.228, 7.618], [5.514, 9.071, 0.023], [1.825, 4.084, 7.963], [3.202, 3.606, 5.697], [3.013, 8.181, 0.587], [0.298, 3.07, 9.99], [1.242, 1.627, 6.981], [8.094, 3.936, 0.69], [5.261, 4.622, 7.713], [5.283, 2.616, 4.282], [6.873, 7.612, 4.298], [7.005, 6.753, 9.814], [9.0, 0.46, 10.129], [5.795, 7.924, 7.11]], "Mg": [[9.867, 1.245, 2.628], [4.1, 0.377, 5.637], [4.5, 8.478, 2.959]], "O": [[1.844, 8.603, 7.928], [1.2, 7.849, 4.618], [6.349, 1.655, 5.29], [5.206, 6.171, 6.67], [1.797, 4.217, 9.893], [5.28, 2.204, 2.639], [8.576, 2.271, 6.756], [1.708, 5.187, 2.198], [7.808, 1.176, 9.006], [8.76, 3.52, 9.24], [8.585, 8.177, 3.484], [0.941, 2.549, 8.428], [8.744, 0.877, 4.472], [7.313, 7.991, 0.871], [2.335, 8.531, 2.151], [5.052, 4.272, 4.959], [4.667, 7.982, 1.096], [8.048, 3.452, 4.49], [0.738, 10.073, 3.643], [2.309, 6.727, 0.029], [9.927, 5.222, 3.805], [6.134, 8.069, 8.839], [3.35, 9.441, 4.261], [8.586, 10.07, 1.605], [8.324, 6.227, 8.878], [7.551, 2.469, 1.419], [9.065, 5.468, 6.065], [3.661, 9.396, 9.524], [3.992, 5.008, 1.19], [9.814, 9.412, 9.174], [4.398, 9.032, 6.99], [10.18, 1.581, 0.615], [5.386, 5.527, 9.216], [2.952, 5.442, 5.215], [7.32, 5.92, 4.106], [6.973, 8.256, 5.908], [6.381, 8.941, 3.106], [9.72, 4.27, 1.227], [5.834, 0.448, 0.683], [5.0, 7.023, 4.207], [0.938, 5.571, 7.51], [2.823, 0.763, 7.281], [6.521, 3.432, 7.799], [6.836, 5.19, 0.893], [1.569, 3.204, 6.191], [3.752, 2.139, 4.974], [9.773, 7.872, 6.908], [0.668, 2.833, 3.136], [3.605, 4.03, 7.459], [5.39, 3.054, 0.176], [0.274, 0.143, 6.695]], "Sc": [[9.575, 9.271, 4.931], [0.99, 6.065, 5.446]], "Si": [[7.838, 2.568, 8.192], [7.933, 2.008, 5.274], [3.175, 9.511, 7.968], [8.479, 5.0, 4.637], [5.333, 4.647, 0.403], [1.924, 8.991, 3.646], [2.44, 5.319, 0.758], [4.579, 5.82, 5.146], [7.753, 8.828, 2.197], [0.284, 9.071, 7.776], [6.021, 1.937, 1.249], [0.432, 4.278, 2.619]]}}, "run_times": ["a learned potential's quench at 7 K/ps in LAMMPS, 4 melts to a run, 4 runs (401 atoms): 3,030 to 3,356 s each on 4 vCPUs (Intel Xeon).", "a learned potential's quench of 6 small cells in LAMMPS (80 atoms): 267 s on 4 vCPUs (AMD EPYC).", "r²SCAN relaxation, 6 runs (79 to 82 atoms): 19 to 93 s each on 16 vCPUs (AMD EPYC, Intel Xeon).", "r²SCAN single point, 6 runs (79 to 82 atoms): 5 to 14 s each on 16 vCPUs (AMD EPYC, Intel Xeon).", "HSE06 single point, 6 runs (79 to 82 atoms): 9 to 49 s each on 16 vCPUs (AMD EPYC, Intel Xeon)."]}